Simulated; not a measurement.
{"material": "Pm-3n W(111) on P4/nmm LaOF(101)", "family": "metals on semiconductors and insulators", "design": {"substrate": "LaOF", "film": "W Pm-3n", "fit": 1}, "method": "One abrupt interface between two stoichiometric slabs in vacuum, at 0 K, with the film strained to the substrate. Indices are on the axes of each space group's standard setting. Each crystal was relaxed beforehand in r²SCAN+rVV10 in VASP. The learned potential PET-MAD ranked its faces and endings, and with D3 chose the arrangement, and but for magnetic metals and some other magnets set the film's thinning and inner displacements and each slab's far face, which DFT holds as they are. r²SCAN+rVV10 in our DFT code (PAW, 480 eV, dipole correction) relaxed up to 6 Å on each side of the interface, and the same atoms of each slab alone, for up to three pairs of endings. The values are those of the pair with the highest work of separation less the cost of its two cuts, which is the potential's less what the bare slabs gain in DFT. Band edges are those of the unstrained bulk crystals in HSE06, plus any spin–orbit shift from r²SCAN in VASP, lined up by the atoms' potentials in each slab's middle, and followed to the interface along any field there.", "check_against_measurements": {"summary": "The barriers were compared with published measurements on 249 pairs, whatever face was measured and with a pair's two barriers related by its measured gap, and were 0.45 eV off for electrons and 0.53 for holes (root mean square), with the largest misses on wide gaps. Their differences between two substrates under one metal beat predicting none, though for electrons only narrowly without the gaps of over 5 eV, but those between two metals on one substrate didn't: they were 0.44 eV off against 0.38, though 70% of those measured at 0.2 eV or more had the right sign. The works were compared with those of 62 pairs, mostly from liquid drops on ceramics or glass and then raised by 28% (the median by which the solid metals' calculated surface energies exceed their liquids' measured surface tensions), and were 0.76 J/m² too high on average, most of all on nitrides, SiC and diamond, and their differences were worse than predicting none (1.04 against 0.54 J/m²). The dipole is unchecked. Where two metals' barriers were calculated to differ by 0.65 eV or more, the measured difference was typically a third of that, so a ranking of metals is the calculation's, and may not hold in real contacts. The 25 electron barriers that were calculated at 0.6 eV or less, with 1.5 eV or more for holes, were 0.5 eV too low on average. About a fifth of the library was added after this comparison: most of its magnets, ordered alloys and semimetals, every crystal of over 24 atoms, and those with Pr, Nd or a noble gas. Eleven electron barriers with those metals, seven of them Cr's, were then 0.77 eV off, or 0.43 without Cr on BN, which was 2.2 eV too low. Three more were stopped unfinished.", "properties": {"electron barrier": {"bar": "missed, with an error in a change of substrate of 0.63 eV, against a bar of 0.40 and 1.31 for predicting no change", "least_change_taken_as_resolved": "0.65 eV"}, "hole barrier": {"bar": "missed, with an error in a change of substrate of 0.80 eV, against a bar of 0.40 and 1.71 for predicting no change", "least_change_taken_as_resolved": "0.8 eV"}}, "failed": {"a barrier's change between two metals on one substrate": "an error of 0.44 eV, against a bar of 0.40 and 0.38 for predicting no change", "work of separation": "an error in a change of 1.04 J/m², against a bar of 0.45 and 0.54 for predicting no change"}}, "known_limit": "Against measurements of liquid metals on crystals with a gap, this method's works of separation did worse than predicting no change. They are those of ideal, clean faces, and can be many times the measured ones, above all on diamond, SiC and nitrides.", "warnings": ["Nothing tests how far the two crystals would react in time, or whether this interface could be grown. Other faces, endings or oxygen contents can give very different values."], "substrate": {"formula": "LaOF", "space_group": "P4/nmm", "lattice_lengths_A": [4.059, 4.059, 5.797], "face": "(101)", "cells_in_the_ending": 1, "outer_planes_before_relaxing": "OF, La₂ at 0.8 Å, OF at 1.7 Å", "on_the_relaxed_bare_face": "each element's outermost atom lies at a depth of 0.0 Å for O, 0.0 Å for F and 0.7 Å for La", "hse06_gap_eV": 6.39, "r2scan_rvv10_gap_without_spin_orbit_coupling_eV": 5.02, "spin_orbit_coupling_included": true, "bare_ionisation_energy_eV": 6.68, "bare_electron_affinity_eV": 0.29}, "film": {"formula": "W", "space_group": "Pm-3n", "lattice_lengths_A": [5.037, 5.037, 5.037], "face": "(111)", "cells_in_the_ending": 1, "outer_planes_before_relaxing": "W₃, W at 0.7 Å, W₃ at 1.5 Å, W at 2.2 Å", "note": "The lattice lengths are the unstrained crystal's, and the bare levels the strained film's.", "bare_work_function_eV": 4.51}, "fit": "2 cells of W(111) on 3 of LaOF(101), with [10-1] along [10-1], in 86.2 Å² and 172 atoms; the film is strained by −0.7% and −1.3% in the plane and +1.0% along its normal", "values": {"electron_barrier_eV": 2.35, "hole_barrier_eV": 4.05, "work_of_separation_J_per_m2": 2.15, "shortest_distance_across_A": 1.96, "interface_dipole_eV": 1.88}, "standard_errors": {}, "definitions": {"electron_barrier_eV": "The substrate's conduction edge less the Fermi level.", "hole_barrier_eV": "The Fermi level less the substrate's valence edge.", "work_of_separation_J_per_m2": "The energy to part the interface into two relaxed slabs, with the film still strained.", "shortest_distance_across_A": "The shortest distance between an atom of the substrate and one of the film.", "interface_dipole_eV": "How far joining raises the film's levels against the substrate's, from where a common vacuum level puts them."}, "search": ["the learned potential PET-MAD, with D3's dispersion, relaxed 32 placings of 2 pairs of endings, and has a work of separation of 2.09 J/m² for this one", "LaOF ends, before relaxing and in one cell of its face, in OF, La₂ at 0.8 Å, OF at 1.7 Å", "W ends, before relaxing and in one cell of its face, in W₃, W at 0.7 Å, W₃ at 1.5 Å, W at 2.2 Å"], "other_endings": ["in the same DFT with W ending in W, W₃ at 0.7 Å, W at 1.5 Å, W₃ at 2.2 Å, which ranks 0.49 J/m² behind: electron barrier 2.22 eV, hole barrier 4.18 eV, dipole +1.90 eV and work of separation 1.66 J/m², with a bare work function of 4.41 eV for W and W–O nearest across (its joined cell's furthest atom, of W, moved 0.43 Å)"], "bonding": "shortest distance across 1.96 Å (W–O, the film's atom first); contacts within 1.17 times their covalent radii and 0.7 Å of both atoms' shortest: W–O 3.5 per nm² at 1.96–1.98 Å, W–F 3.5 per nm² at 2.20–2.21 Å, W–La 5.8 per nm² at 3.36–4.01 Å", "structure": {"cell_A": [[0.0, 7.077, 0.0], [-12.176, 0.0, 0.0], [0.0, 0.0, 44.8]], "symbols": "O F La La O F O F La La O F O F La La O F O F La La O F O F La La O F O F La La O F O F La La O F O F La La O F O F La La O F O F La La O F O F La La O F O F La La O F O F La La O F O F La La O F O F La La O F O F La La O F O F La La O F O F La La O F W W W W W W W W W W W W W W W W W W W W W W W W W W W W W W W W W W W W W W W W W W W W W W W W W W W W W W W W W W W W W W W W", "substrate_atoms": 108, "positions_from_the_learned_potential_A": [[-6.09, 1.32, 6.99], [-8.11, 4.91, 7.01], [-8.11, 0.35, 7.68], [-6.09, 3.52, 7.88], [-8.12, 2.5, 8.63], [-6.09, 6.05, 8.67], [-6.09, 3.67, 10.25], [-8.11, 0.15, 10.24], [-8.12, 2.65, 10.99], [-6.09, 5.86, 11.21], [-8.12, 4.84, 11.93], [-6.09, 1.3, 11.93], [-6.09, 6.01, 13.6], [-8.12, 2.47, 13.6], [-8.12, 4.98, 14.32], [-6.09, 1.12, 14.54], [-8.12, 0.09, 15.26], [-6.09, 3.63, 15.26], [-6.09, 1.26, 16.92], [-8.12, 4.8, 16.92], [-8.12, 0.23, 17.64], [-6.09, 3.45, 17.86], [-8.12, 2.42, 18.58], [-6.09, 5.96, 18.58], [-6.09, 3.58, 20.25], [-8.12, 0.05, 20.25], [-8.1, 2.56, 20.93], [-6.12, 5.77, 21.17], [-8.11, 4.74, 21.98], [-6.08, 1.21, 21.94], [-6.14, 5.96, 23.63], [-8.07, 2.39, 23.56], [-8.12, 4.89, 24.41], [-6.1, 1.03, 24.55], [-8.24, 0.12, 25.23], [-5.99, 3.57, 25.14], [-2.03, 1.32, 6.99], [-4.05, 4.91, 7.01], [-4.06, 0.35, 7.68], [-2.03, 3.52, 7.88], [-4.06, 2.5, 8.63], [-2.03, 6.05, 8.67], [-2.03, 3.67, 10.25], [-4.06, 0.15, 10.24], [-4.06, 2.65, 10.99], [-2.03, 5.86, 11.21], [-4.06, 4.84, 11.93], [-2.03, 1.3, 11.93], [-2.03, 6.01, 13.6], [-4.06, 2.47, 13.6], [-4.06, 4.98, 14.32], [-2.03, 1.12, 14.54], [-4.06, 0.09, 15.26], [-2.03, 3.63, 15.26], [-2.03, 1.26, 16.92], [-4.06, 4.8, 16.92], [-4.06, 0.23, 17.64], [-2.03, 3.45, 17.86], [-4.06, 2.42, 18.58], [-2.03, 5.96, 18.58], [-2.03, 3.58, 20.25], [-4.06, 0.05, 20.25], [-4.05, 2.53, 20.94], [-2.0, 5.8, 21.18], [-4.06, 4.77, 21.88], [-2.03, 1.21, 21.98], [-1.99, 5.99, 23.65], [-4.05, 2.3, 23.61], [-4.05, 4.87, 24.18], [-2.03, 1.0, 24.79], [-4.07, 7.0, 25.28], [-2.12, 3.54, 25.14], [-10.15, 1.32, 6.99], [-12.17, 4.91, 7.01], [-12.17, 0.35, 7.68], [-10.15, 3.52, 7.88], [-12.17, 2.5, 8.63], [-10.15, 6.05, 8.67], [-10.15, 3.67, 10.25], [-12.17, 0.15, 10.24], [-0.0, 2.65, 10.99], [-10.15, 5.86, 11.21], [0.0, 4.84, 11.93], [-10.15, 1.3, 11.93], [-10.15, 6.01, 13.6], [0.0, 2.47, 13.6], [0.0, 4.98, 14.32], [-10.15, 1.12, 14.54], [0.0, 0.09, 15.26], [-10.15, 3.63, 15.26], [-10.15, 1.26, 16.92], [0.0, 4.8, 16.92], [0.0, 0.23, 17.64], [-10.15, 3.45, 17.86], [0.0, 2.42, 18.58], [-10.15, 5.96, 18.58], [-10.15, 3.58, 20.25], [0.0, 0.05, 20.25], [-0.04, 2.56, 20.93], [-10.14, 5.72, 21.16], [-0.01, 4.75, 21.94], [-10.15, 1.19, 21.81], [-10.14, 5.88, 23.59], [-0.06, 2.37, 23.59], [-0.01, 4.88, 24.33], [-10.17, 1.05, 24.24], [-12.07, 0.09, 25.26], [-10.13, 3.39, 25.1], [-4.04, 4.73, 37.81], [-3.51, 1.87, 37.25], [-7.91, 3.06, 37.25], [-6.74, 5.72, 37.25], [-6.06, 1.19, 36.64], [-2.56, 3.82, 35.92], [-3.99, 6.47, 35.92], [-5.57, 3.9, 35.92], [-8.1, 4.73, 35.09], [-7.59, 2.05, 34.41], [-6.05, 6.51, 34.41], [-4.57, 2.08, 34.42], [-4.04, 4.73, 33.68], [-6.58, 3.85, 32.96], [-8.1, 6.5, 32.96], [-3.54, 0.31, 32.96], [-6.07, 1.2, 32.23], [-5.58, 5.62, 31.47], [-4.04, 2.96, 31.47], [-2.52, 5.62, 31.47], [-8.11, 4.73, 30.74], [-4.56, 0.35, 30.05], [-6.11, 2.96, 30.05], [-7.59, 0.28, 30.05], [-4.05, 4.75, 29.33], [-3.48, 2.13, 28.51], [-8.2, 2.99, 28.53], [-6.58, 5.53, 28.52], [-6.13, 1.2, 27.9], [-2.38, 4.05, 27.25], [-4.29, 6.61, 27.2], [-5.45, 3.63, 27.24], [-10.13, 1.19, 37.81], [-9.6, 5.41, 37.25], [-1.83, 6.59, 37.25], [-0.65, 2.18, 37.25], [-12.15, 4.72, 36.64], [-8.65, 0.28, 35.92], [-10.08, 2.93, 35.92], [-11.66, 0.36, 35.92], [-2.01, 1.19, 35.09], [-1.5, 5.59, 34.41], [-12.14, 2.97, 34.41], [-10.66, 5.62, 34.42], [-10.13, 1.19, 33.68], [-0.49, 0.31, 32.96], [-2.01, 2.97, 32.96], [-9.63, 3.85, 32.96], [-12.16, 4.73, 32.23], [-11.67, 2.08, 31.47], [-10.13, 6.49, 31.47], [-8.61, 2.08, 31.48], [-2.02, 1.19, 30.72], [-10.64, 3.87, 30.05], [-0.02, 6.49, 30.04], [-1.48, 3.83, 30.04], [-10.14, 1.18, 29.36], [-9.56, 5.67, 28.52], [-2.09, 6.53, 28.5], [-0.48, 1.98, 28.51], [-12.13, 4.72, 27.88], [-8.55, 0.49, 27.14], [-10.36, 2.88, 27.21], [-11.57, 0.1, 27.16]], "relaxed_positions_A": [[-6.09, 1.32, 6.99], [-8.11, 4.91, 7.01], [-8.11, 0.35, 7.68], [-6.09, 3.52, 7.88], [-8.12, 2.5, 8.63], [-6.09, 6.05, 8.67], [-6.09, 3.67, 10.25], [-8.11, 0.15, 10.24], [-8.12, 2.65, 10.99], [-6.09, 5.86, 11.21], [-8.12, 4.84, 11.93], [-6.09, 1.3, 11.93], [-6.09, 6.01, 13.6], [-8.12, 2.47, 13.6], [-8.12, 4.98, 14.32], [-6.09, 1.12, 14.54], [-8.12, 0.09, 15.26], [-6.09, 3.63, 15.26], [-6.09, 1.26, 16.92], [-8.12, 4.8, 16.92], [-8.12, 0.23, 17.64], [-6.09, 3.45, 17.86], [-8.12, 2.42, 18.58], [-6.09, 5.96, 18.58], [-6.09, 3.58, 20.25], [-8.12, 0.05, 20.25], [-8.09, 2.57, 20.96], [-6.12, 5.79, 21.2], [-8.11, 4.73, 21.96], [-6.08, 1.21, 21.91], [-6.15, 5.96, 23.6], [-8.06, 2.39, 23.55], [-8.12, 4.9, 24.41], [-6.08, 1.05, 24.55], [-8.24, 0.14, 25.21], [-5.97, 3.55, 25.11], [-2.03, 1.32, 6.99], [-4.05, 4.91, 7.01], [-4.06, 0.35, 7.68], [-2.03, 3.52, 7.88], [-4.06, 2.5, 8.63], [-2.03, 6.05, 8.67], [-2.03, 3.67, 10.25], [-4.06, 0.15, 10.24], [-4.06, 2.65, 10.99], [-2.03, 5.86, 11.21], [-4.06, 4.84, 11.93], [-2.03, 1.3, 11.93], [-2.03, 6.01, 13.6], [-4.06, 2.47, 13.6], [-4.06, 4.98, 14.32], [-2.03, 1.12, 14.54], [-4.06, 0.09, 15.26], [-2.03, 3.63, 15.26], [-2.03, 1.26, 16.92], [-4.06, 4.8, 16.92], [-4.06, 0.23, 17.64], [-2.03, 3.45, 17.86], [-4.06, 2.42, 18.58], [-2.03, 5.96, 18.58], [-2.03, 3.58, 20.25], [-4.06, 0.05, 20.25], [-4.04, 2.54, 20.97], [-2.0, 5.82, 21.22], [-4.05, 4.77, 21.87], [-2.03, 1.21, 21.86], [-1.98, 6.02, 23.65], [-4.02, 2.26, 23.6], [-4.04, 4.86, 24.19], [-2.02, 1.0, 24.92], [-4.11, 6.97, 25.26], [-2.12, 3.55, 25.1], [-10.15, 1.32, 6.99], [-12.17, 4.91, 7.01], [-12.17, 0.35, 7.68], [-10.15, 3.52, 7.88], [-12.17, 2.5, 8.63], [-10.15, 6.05, 8.67], [-10.15, 3.67, 10.25], [-12.17, 0.15, 10.24], [-0.0, 2.65, 10.99], [-10.15, 5.86, 11.21], [0.0, 4.84, 11.93], [-10.15, 1.3, 11.93], [-10.15, 6.01, 13.6], [0.0, 2.47, 13.6], [0.0, 4.98, 14.32], [-10.15, 1.12, 14.54], [0.0, 0.09, 15.26], [-10.15, 3.63, 15.26], [-10.15, 1.26, 16.92], [0.0, 4.8, 16.92], [0.0, 0.23, 17.64], [-10.15, 3.45, 17.86], [0.0, 2.42, 18.58], [-10.15, 5.96, 18.58], [-10.15, 3.58, 20.25], [0.0, 0.05, 20.25], [-0.05, 2.56, 20.97], [-10.14, 5.72, 21.18], [-0.01, 4.74, 21.94], [-10.15, 1.19, 21.79], [-10.13, 5.87, 23.57], [-0.1, 2.35, 23.58], [-0.01, 4.87, 24.36], [-10.17, 1.05, 24.23], [-12.03, 0.06, 25.24], [-10.14, 3.37, 25.09], [-4.05, 4.7, 37.82], [-3.52, 1.84, 37.26], [-7.92, 3.03, 37.26], [-6.75, 5.69, 37.26], [-6.07, 1.16, 36.65], [-2.57, 3.79, 35.93], [-4.0, 6.44, 35.93], [-5.58, 3.87, 35.93], [-8.11, 4.7, 35.1], [-7.6, 2.02, 34.42], [-6.06, 6.48, 34.42], [-4.58, 2.06, 34.43], [-4.05, 4.7, 33.69], [-6.59, 3.82, 32.97], [-8.11, 6.48, 32.97], [-3.55, 0.28, 32.97], [-6.08, 1.16, 32.23], [-5.59, 5.59, 31.49], [-4.04, 2.91, 31.49], [-2.52, 5.59, 31.48], [-8.11, 4.7, 30.73], [-4.55, 0.3, 30.03], [-6.12, 2.93, 30.04], [-7.59, 0.25, 30.03], [-4.05, 4.71, 29.34], [-3.49, 2.11, 28.49], [-8.2, 2.96, 28.51], [-6.57, 5.5, 28.51], [-6.12, 1.18, 27.91], [-2.42, 4.07, 27.22], [-4.32, 6.54, 27.17], [-5.36, 3.63, 27.23], [-10.13, 1.16, 37.82], [-9.61, 5.38, 37.26], [-1.84, 6.57, 37.26], [-0.66, 2.15, 37.26], [-12.16, 4.7, 36.65], [-8.66, 0.25, 35.93], [-10.08, 2.9, 35.93], [-11.67, 0.33, 35.93], [-2.02, 1.16, 35.1], [-1.51, 5.56, 34.42], [-12.15, 2.95, 34.42], [-10.67, 5.59, 34.43], [-10.14, 1.16, 33.69], [-0.5, 0.28, 32.97], [-2.02, 2.94, 32.97], [-9.64, 3.82, 32.97], [-12.17, 4.7, 32.23], [-11.67, 2.05, 31.49], [-10.14, 6.45, 31.49], [-8.61, 2.05, 31.49], [-2.02, 1.16, 30.71], [-10.64, 3.83, 30.03], [-0.01, 6.45, 30.03], [-1.49, 3.79, 30.02], [-10.14, 1.15, 29.35], [-9.57, 5.64, 28.51], [-2.1, 6.46, 28.49], [-0.47, 1.94, 28.5], [-12.14, 4.68, 27.9], [-8.53, 0.49, 27.13], [-10.4, 2.84, 27.21], [-11.54, 0.06, 27.15]], "largest_force_eV_per_A": 0.05}, "run_times": ["structure search with the learned potential PET-MAD and D3 (172 atoms): 336 s on 16 vCPUs (AMD EPYC).", "r²SCAN+rVV10 potentials and edges of a bulk crystal in our DFT code (6 atoms): 4 s on 16 vCPUs (AMD EPYC).", "HSE06 band edges of a bulk crystal in our DFT code (6 atoms): 8 s on 16 vCPUs (AMD EPYC).", "r²SCAN+rVV10 relaxation of a slab in our DFT code, 5 runs (64 to 172 atoms): 67 to 1,332 s each on 16 vCPUs (AMD EPYC, Intel Xeon).", "r²SCAN+rVV10 single point of a slab in our DFT code, 2 runs (172 atoms): 329 to 362 s each on 60 vCPUs (Intel Xeon).", "r²SCAN+rVV10 single point of a slab in our DFT code, 3 runs (64 to 108 atoms): 104 to 125 s each on 16 vCPUs (AMD EPYC, Intel Xeon)."]}